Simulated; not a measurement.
{"formula": "MgIn5Te8", "space_group": "C2", "property": "Bader charges", "method": {"name": "r²SCAN+rVV10, with Bader's analysis of the density", "program": "our DFT code", "known_error": "In our tests on over 100 crystals, our DFT code's and VASP's mean charges of an element differed by 0.01 e in the median, and by about 0.3 e at most, in perchlorates, where our DFT code's match a calculation with all the electrons."}, "notes": ["Sites are numbered by element in the order of the structure's list, and are given only where an element's atoms differ by 0.05 e or more.", "A Bader charge is not an oxidation state: in a salt it's usually smaller, and in an alloy it also counts how the atoms share the space.", "Our own script averages the atoms' charges, and gives any maximum of the density on a bond between two like atoms of a non-metal or metalloid to those atoms.", "Electrons between the atoms, as in an electride, count as an atom's unless the density has a maximum there.", "The values leave out spin–orbit coupling."], "values": {"mean_charges_e": {"Mg": 1.59, "In": 0.76, "Te": -0.68}, "charges_of_unlike_sites_e": {"In1": 0.76, "In2": 0.81, "In3": 0.64, "In4": 0.8, "Te1": -0.81, "Te2": -0.54, "Te3": -0.81, "Te4": -0.54}, "mean_basin_volumes_Å3": {"Mg": 7.8, "In": 25.7, "Te": 46.0}}, "structure": {"cell": {"a": 9.012, "b": 12.508, "c": 8.942, "beta": 90.02}, "sites": [["Mg", "2a", 0, 0, 0], ["In", "2a", 0, 0.502, 0], ["In", "2b", 0, 0.0014, 0.5], ["In", "2b", 0, 0.503, 0.5], ["In", "4c", 0.2522, 0.2518, 0.2469], ["Te", "4c", 0.0176, 0.1367, 0.7502], ["Te", "4c", 0.0279, 0.6457, 0.2421], ["Te", "4c", 0.2501, 0.867, 0.0231], ["Te", "4c", 0.2417, 0.8607, 0.4763]], "relaxed_in": "r²SCAN+rVV10", "starting_structure": "a guess, made by putting other elements into another crystal's structure, and relaxing or resizing it with learned potentials"}, "ground_state": {"method": "r²SCAN+rVV10", "program": "our DFT code", "energy_above_hull_meV_per_atom": 49, "magnetic_order": "none"}, "notes_on_the_results": {"notes": ["The remaining notes are on the crystal's structure and ground state.", "The ground state's Fermi level lies about 0.8 eV above a gap of about 1.0 eV, with 1 electron between them for every 14 atoms."]}, "run_times": {"this_property": ["Our DFT code, r²SCAN+rVV10 single point with Bader charges (14 atoms, 192 k-points): 52 s on 16 vCPUs (AMD EPYC)."]}}